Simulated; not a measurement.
{"material": "amorphous Si₉₅Ti₅ oxynitride with 30% N", "family": "silicate, aluminate and oxynitride glasses", "design": {"Al": 0, "Mg": 0, "Sr": 0, "La": 0, "Y": 0, "Sc": 0, "Ta": 0, "Ti": 5, "nitrogen": 30}, "nominal_atomic_percent": {"Si": 34.68, "Ti": 1.82, "O": 44.44, "N": 19.05}, "method": "One small cell of this glass, which a learned potential quenched from the melt. r²SCAN in the DFT code relaxed the atoms without spin, in a cell whose volume the potential had set, and HSE06 was run on the result. A gap lies between a cell's highest filled and lowest empty levels at Γ, so tail and defect states count. The formation energy is from the elements' crystals and O₂ and N₂ molecules, with no correction. The quench is many orders of magnitude faster than any real melt's, and the glass has no hydrogen or pores, so a deposited film may be denser or lighter. This composition may crystallise, unmix or lose nitrogen when it is really melted.", "check_against_measurements": "None of these values has been checked against measurements.", "atoms_in_the_cell": {"N": 16, "O": 36, "Si": 28, "Ti": 2}, "shows_crystalline_order": false, "formation_energy_ev_per_atom": -2.267, "r2scan_gap_ev": 2.243, "hse06_gap_ev": 3.427, "relaxation": {"converged": true, "steps": 7, "energy_change_ev": -0.127, "largest_force_left_ev_per_angstrom": 0.054}, "structure_from_the_learned_potential": {"cubic_cell_side_angstrom": 10.23, "positions_angstrom": {"N": [[4.412, 6.73, 8.017], [9.9, 6.853, 2.507], [8.163, 8.225, 0.996], [1.145, 0.32, 4.644], [1.81, 7.932, 3.886], [7.408, 2.755, 6.182], [5.313, 8.268, 4.54], [9.444, 9.312, 3.633], [7.663, 6.901, 3.642], [7.911, 5.283, 1.336], [1.167, 1.875, 9.773], [5.561, 4.047, 7.841], [9.102, 1.947, 4.247], [5.768, 5.376, 5.647], [2.829, 5.275, 6.746], [1.794, 2.582, 6.947]], "O": [[9.506, 1.95, 7.877], [6.525, 0.678, 4.513], [5.644, 9.814, 6.772], [2.026, 5.734, 2.06], [6.592, 3.152, 3.692], [4.129, 2.214, 9.391], [7.269, 7.81, 6.314], [6.33, 3.268, 0.275], [4.047, 8.284, 0.03], [1.697, 8.277, 1.207], [8.142, 5.218, 7.008], [0.288, 4.351, 5.652], [6.165, 6.686, 10.05], [8.385, 3.963, 9.173], [0.369, 1.057, 2.053], [3.163, 7.978, 5.885], [8.977, 0.452, 0.044], [6.756, 1.736, 8.513], [3.975, 2.776, 4.834], [3.831, 5.581, 0.182], [0.169, 8.435, 6.19], [3.806, 0.002, 4.821], [9.829, 8.741, 8.867], [7.289, 9.003, 8.822], [1.797, 7.689, 8.06], [3.095, 0.448, 0.818], [3.803, 8.857, 2.619], [0.419, 4.913, 8.069], [1.293, 0.091, 7.687], [4.363, 4.783, 2.688], [8.715, 6.461, 9.267], [9.016, 2.782, 1.05], [1.374, 2.816, 4.031], [9.238, 4.397, 3.514], [8.108, 0.15, 6.818], [2.855, 3.269, 1.153]], "Si": [[3.246, 4.821, 1.497], [0.627, 8.91, 4.689], [7.08, 9.166, 7.222], [5.633, 2.797, 9.079], [5.405, 9.899, 5.153], [1.324, 7.177, 2.401], [8.592, 9.179, 9.827], [8.708, 8.098, 2.693], [10.124, 3.394, 4.39], [2.941, 7.032, 7.146], [10.028, 1.564, 0.623], [3.496, 8.524, 4.27], [8.674, 5.703, 2.822], [3.15, 9.071, 1.158], [4.601, 6.855, 9.716], [7.879, 3.79, 0.486], [4.555, 5.25, 7.142], [9.066, 5.175, 8.354], [10.081, 0.702, 3.56], [6.536, 7.154, 4.963], [7.972, 1.666, 7.413], [6.85, 4.308, 6.665], [7.691, 6.667, 0.316], [7.418, 2.065, 4.596], [1.387, 4.275, 6.867], [2.828, 1.941, 0.175], [0.684, 8.816, 7.702], [0.877, 1.634, 8.061]], "Ti": [[2.363, 1.733, 5.177], [5.055, 4.007, 4.159]]}}, "structure_relaxed_by_dft": {"cubic_cell_side_angstrom": 10.23, "positions_angstrom": {"N": [[4.41, 6.739, 8.01], [9.922, 6.865, 2.494], [8.156, 8.217, 0.998], [1.127, 0.335, 4.678], [1.821, 7.951, 3.859], [7.396, 2.747, 6.185], [5.317, 8.251, 4.551], [9.451, 9.309, 3.633], [7.698, 6.879, 3.655], [7.936, 5.275, 1.332], [1.156, 1.876, 9.777], [5.545, 4.043, 7.839], [9.101, 1.949, 4.256], [5.774, 5.379, 5.641], [2.806, 5.301, 6.75], [1.763, 2.592, 6.93]], "O": [[9.49, 1.963, 7.882], [6.53, 0.66, 4.508], [5.638, 9.814, 6.769], [2.047, 5.724, 2.089], [6.617, 3.157, 3.686], [4.111, 2.221, 9.383], [7.282, 7.839, 6.285], [6.309, 3.294, 0.273], [4.083, 8.295, 0.031], [1.74, 8.263, 1.186], [8.121, 5.217, 7.016], [0.235, 4.357, 5.663], [6.166, 6.642, 10.053], [8.379, 3.971, 9.183], [0.36, 1.047, 2.058], [3.163, 7.994, 5.874], [8.974, 0.434, 0.047], [6.748, 1.735, 8.53], [4.006, 2.817, 4.878], [3.831, 5.587, 0.186], [0.193, 8.43, 6.187], [3.813, 0.002, 4.814], [9.806, 8.74, 8.853], [7.266, 9.0, 8.824], [1.803, 7.714, 8.089], [3.089, 0.448, 0.813], [3.834, 8.863, 2.61], [0.406, 4.918, 8.071], [1.266, 0.104, 7.681], [4.376, 4.776, 2.686], [8.701, 6.466, 9.26], [8.971, 2.746, 1.062], [1.399, 2.829, 4.058], [9.315, 4.379, 3.454], [8.113, 0.151, 6.839], [2.852, 3.266, 1.16]], "Si": [[3.254, 4.822, 1.496], [0.642, 8.895, 4.683], [7.071, 9.17, 7.218], [5.62, 2.801, 9.087], [5.405, 9.874, 5.149], [1.35, 7.181, 2.379], [8.574, 9.166, 9.824], [8.724, 8.091, 2.695], [10.125, 3.387, 4.405], [2.936, 7.069, 7.142], [10.007, 1.554, 0.632], [3.504, 8.53, 4.252], [8.719, 5.692, 2.812], [3.179, 9.067, 1.158], [4.607, 6.86, 9.714], [7.868, 3.782, 0.488], [4.533, 5.247, 7.145], [9.053, 5.177, 8.351], [10.071, 0.697, 3.57], [6.541, 7.137, 4.959], [7.958, 1.664, 7.426], [6.833, 4.301, 6.662], [7.69, 6.659, 0.317], [7.411, 2.05, 4.606], [1.369, 4.298, 6.854], [2.824, 1.939, 0.181], [0.677, 8.821, 7.7], [0.86, 1.641, 8.06]], "Ti": [[2.36, 1.729, 5.171], [5.066, 3.993, 4.137]]}}, "run_times": ["a learned potential's quench at 7 K/ps in LAMMPS, 4 melts to a run, 4 runs (397 to 400 atoms): 4,833 to 4,891 s each on 4 vCPUs (AMD EPYC).", "a learned potential's quench of 6 small cells in LAMMPS (82 atoms): 257 s on 4 vCPUs (AMD EPYC).", "r²SCAN relaxation, 6 runs (77 to 82 atoms): 31 to 56 s each on 16 vCPUs (AMD EPYC).", "r²SCAN single point, 6 runs (77 to 82 atoms): 6 to 12 s each on 16 vCPUs (AMD EPYC, Intel Xeon).", "HSE06 single point, 6 runs (77 to 82 atoms): 12 to 31 s each on 16 vCPUs (AMD EPYC, Intel Xeon)."]}